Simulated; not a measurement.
{"property": "nucleation of a metal on a surface: a small cluster, flat against heaped", "metal": "Sn", "atoms": 2, "substrate": "bare α-Al₂O₃(0001)", "series": ["Sn clusters on bare α-Al₂O₃(0001), by the number of atoms", "Clusters of 2 atoms on bare α-Al₂O₃(0001), by the metal", "Clusters of 2 Sn atoms, by the substrate"], "slab": "The slab was cut from the bulk crystal, with 4 Al–O₃–Al layers, of which the lowest is held. Its back is bare and relaxed. Its cell has 140 atoms.", "method": "Plane-wave PAW DFT, with a dipole correction, a 2×2 k-mesh and 0.03 eV of Gaussian smearing, from which the energies are extrapolated to none. r²SCAN+rVV10 (cutoff 570 eV) chose the structures. PBEsol (510 eV) and rev-vdW-DF2 (510 eV) relaxed those again wherever they give a value, with no wider search. All are on r²SCAN+rVV10's lattice. HSE06+D3(BJ) (510 eV) gives single points on r²SCAN+rVV10's structures. In the DFT code each final energy had a search for lower electronic states with collinear spins, which doesn't try every magnetic order. There is no spin–orbit, zero-point or thermal term, and no vibrations were calculated. The free atom is in each method's lowest state, which needn't be the real atom's.", "search": "The learned potentials PET-MAD-S v1.6.0 and PET-OMat-S v1.0.0 (with D3) and a third one relaxed 350 random, grown and altered starts, and any that split or came within 4.3 Å of its periodic image was dropped. r²SCAN+rVV10 at 450 eV on a 1×1 k-mesh shifted off Γ began to relax 11 of their low structures, and went on with 7, of which 2 had the full settings. A potential also chose some of the relaxations' steps, but every structure here ends on DFT's own forces (at most 0.06 eV/Å, or 0.08 in the other relaxed methods).", "definitions": "A cluster is heaped if an atom sits on top of others, or stands over 1.2 Å above one and clearly further from the slab, so an upright one counts. Any other is called flat, and can be tilted, puckered or even three-dimensional. Either may be a saddle. One under which a bond of the slab has parted counts apart, as reacted. Reactions, alloying and defects weren't searched for. But for their difference, the energies are of the lower of flat and heaped, and a positive binding is a gain.", "known_errors": "This method missed our own marks against measurements. In r²SCAN+rVV10, dimers' binding on metals had a median error of 47% (0.09 eV; always guessing the measured median gives 34%), too strong in 6 of 14, with the right sign in 10 of 11 changes over 0.1 eV. Lone atoms' binding, nearly all on metals, had a median error of 26% (0.53 eV; always guessing the measured median gives 15%), too strong in 21 of 26, with the right sign in 48 of 62 changes over 0.1 eV. Whether the flat cluster of six is the lower gave the observed wetting in 50 of 59 pairs, and wrongly said 'wets' in 9 and 'does not wet' in 0, while guessing that metals alone are wetted gets 50. No nitride, silica or passivated face was among these. A search of twice the effort from another seed, on 25 random pairs of this sort, ended over 0.1 eV lower for 8 of 129 structures and as much higher for 1 (by at most 1.2 eV, or 11% of that one's binding against free atoms). It found 6 forms that the first hadn't, and missed 3. With a denser mesh (and a metal one layer thicker) or a wider sheet, the binding per atom of 12 clusters of four against free atoms moved by at most 0.09 eV (2%). Heaped less flat moved by at most 0.11 eV (10% of its mean size), but for one case whose new search missed the lowest heap, by 2.0 eV.", "doubts": ["Some of these results are doubtful; see the notes after them."], "energies_eV": {"binding per atom, against lone adatoms": {"r²SCAN+rVV10": 0.55, "PBEsol": 0.55, "rev-vdW-DF2": 0.48, "HSE06+D3(BJ)": 0.56}, "binding of the last atom, against a lone adatom": {"r²SCAN+rVV10": 1.1, "PBEsol": 1.1, "rev-vdW-DF2": 0.97, "HSE06+D3(BJ)": 1.12}, "binding per atom, against free atoms": {"r²SCAN+rVV10": 2.47, "PBEsol": 2.56, "rev-vdW-DF2": 2.47, "HSE06+D3(BJ)": 2.48}}, "agreement_on_the_sign": {"binding per atom, against lone adatoms": "all 4 methods agree"}, "forms_not_found": {"heaped": "Of the heaped structures that r²SCAN+rVV10 followed, 3 became flat."}, "structures_in_r²SCAN+rVV10": {"surface_cell_ang": [[12.58, 0.0], [-6.29, 10.89]], "flat": {"shape": "a line", "raised_atoms": 0, "distances_between_neighbours_ang": [2.79], "each_atom's_nearest_in_the_slab_ang": ["O 2.28, O 2.44", "O 2.45, Al 2.79"], "heights_over_the_clean_slab's_highest_atom_but_H_ang": [1.87, 2.16], "largest_move_of_a_slab_atom_but_H_ang": 0.4, "bader_charge_e": 0.21, "atoms'_Hirshfeld_moments_muB": [0.0, 0.0], "moment_of_the_cell_muB": 0.0, "highest_filled_and_lowest_empty_level_on_the_mesh_from_the_vacuum_eV": [-4.72, -2.68], "binding_within_the_cluster_lifted_off_and_frozen_eV": 2.55, "binding_of_that_frozen_cluster_to_the_slab_eV": 2.39, "distance_to_its_periodic_image_ang": 10.0, "atoms_from_its_middle_ang": ["Sn -0.24 -1.37 -0.14", "Sn 0.24 1.37 0.14"], "nearest_slab_atoms_ang": ["O -1.23 -1.66 -2.17", "O 1.25 -1.26 -2.08", "O -0.33 0.81 -2.18", "Al -0.99 -3.38 -1.70", "Al -1.92 1.38 -1.62", "O 0.41 3.39 -2.16", "O 2.29 1.45 -2.20", "Al 0.79 1.90 -3.10", "Al -0.11 -0.70 -3.42", "O 0.55 -3.90 -2.22"]}}, "states_in_HSE06+D3(BJ)": {"flat": {"moment_of_the_cell_muB": 0.0, "highest_filled_and_lowest_empty_level_on_the_mesh_from_the_vacuum_eV": [-4.87, -2.42]}, "clean slab": {"band_edges_from_the_vacuum_on_a_3x3_mesh_through_Gamma_eV": [-7.36, -1.19]}}, "lone_adatom": {"binding_against_the_free_atom_eV": {"r²SCAN+rVV10": 1.92, "PBEsol": 2.01, "rev-vdW-DF2": 1.99, "HSE06+D3(BJ)": 1.92}, "in_r²SCAN+rVV10": {"each_atom's_nearest_in_the_slab_ang": ["O 2.16"], "heights_over_the_clean_slab's_highest_atom_but_H_ang": [1.84], "largest_move_of_a_slab_atom_but_H_ang": 0.4, "bader_charge_e": 0.2, "atoms'_Hirshfeld_moments_muB": [0.0], "moment_of_the_cell_muB": 0.0, "highest_filled_and_lowest_empty_level_on_the_mesh_from_the_vacuum_eV": [-4.58, -3.13]}}, "free_atom's_unpaired_electrons": {"r²SCAN+rVV10": 2.0, "PBEsol": 2.0, "rev-vdW-DF2": 2.0, "HSE06+D3(BJ)": 2.0}, "clean_slab_in_r²SCAN+rVV10": {"band_edges_from_the_vacuum_on_a_3x3_mesh_through_Gamma_eV": [-6.64, -1.28]}, "notes_on_the_results": {"doubts": ["The program questioned the state or energy of the free atom in PBEsol (fractionally_occupied_shell) and the free atom in rev-vdW-DF2 (fractionally_occupied_shell)."]}, "run_times": ["relaxations with a learned potential, and not DFT, 5 runs (141 to 142 atoms): 1 to 14 s each on one shared H100.", "search for a cluster's structures on the learned potential PET-MAD-S v1.6.0, 2 runs (141 to 142 atoms): 765 to 981 s each on 8 vCPUs (AMD EPYC).", "search for a cluster's structures on the learned potential PET-OMat-S v1.0.0, 2 runs (141 to 142 atoms): 559 to 949 s each on 8 vCPUs (AMD EPYC).", "r²SCAN+rVV10 points of a first look at a cluster, in the DFT code, 7 runs (141 to 142 atoms): 127 to 442 s each on 8 vCPUs (AMD EPYC, Intel Xeon).", "r²SCAN+rVV10 points of a first look at a cluster (first steps chosen on PET-MAD-S v1.6.0, corrected to them), in the DFT code, 4 runs (141 to 142 atoms): 130 to 691 s each on 8 vCPUs (AMD EPYC, AMD EPYC 9755, Intel Xeon).", "r²SCAN+rVV10 points of a first look at a cluster (first steps chosen on PET-OMat-S v1.0.0, corrected to them), in the DFT code, 8 runs (141 to 142 atoms): 104 to 729 s each on 8 vCPUs (AMD EPYC, AMD EPYC 9755, Intel Xeon).", "r²SCAN+rVV10 points that relax a cluster, in the DFT code, 3 runs (141 to 142 atoms): 44 to 66 s each on 8 vCPUs (AMD EPYC 9755, Intel Xeon).", "r²SCAN+rVV10 points that relax a cluster (first steps chosen on PET-MAD-S v1.6.0, corrected to them), in the DFT code, 2 runs (142 atoms): 69 to 217 s each on 8 vCPUs (AMD EPYC, AMD EPYC 9755).", "r²SCAN+rVV10 points that relax a cluster (first steps chosen on PET-OMat-S v1.0.0, corrected to them), in the DFT code, 6 runs (141 to 142 atoms): 268 to 1,421 s each on 8 vCPUs (AMD EPYC 9755, Intel Xeon).", "r²SCAN+rVV10 points that relax a cluster, with the search for lower states, in the DFT code, 2 runs (141 to 142 atoms): 342 to 937 s each on 16 vCPUs (AMD EPYC, AMD EPYC 9755).", "r²SCAN+rVV10 points that relax a cluster, with the search for lower states (first steps chosen on PET-MAD-S v1.6.0, corrected to them), in the DFT code (142 atoms): 479 s on 16 vCPUs (Intel Xeon 6975P-C).", "PBEsol points that relax a cluster, with the search for lower states, in the DFT code (142 atoms): 341 s on 16 vCPUs (Intel Xeon).", "rev-vdW-DF2 points that relax a cluster, with the search for lower states, in the DFT code (142 atoms): 435 s on 16 vCPUs (Intel Xeon).", "HSE06+D3(BJ) single point of a cluster on its slab, with the search for lower states, in the DFT code, 2 runs (141 to 142 atoms): 875 to 2,623 s each on 32 vCPUs (AMD EPYC, AMD EPYC 9755).", "r²SCAN+rVV10 single points of a cluster lifted off its slab, with the search for lower states, in the DFT code (2 atoms): 229 s on 8 vCPUs (Intel Xeon).", "r²SCAN+rVV10 relaxation of a clean slab (140 atoms): 141 s on 16 vCPUs (AMD EPYC).", "test of whether clusters break a slab's bonds, on the learned potential PET-MAD-S v1.6.0 (144 atoms): 230 s on 4 vCPUs (AMD EPYC).", "test of whether clusters break a slab's bonds, on the learned potential PET-OMat-S v1.0.0 (144 atoms): 207 s on 4 vCPUs (AMD EPYC).", "drawing of a cluster's random starts, 14 runs (141 to 146 atoms): 3 to 5 s each on 4 vCPUs (AMD EPYC, Intel Xeon).", "r²SCAN+rVV10 points that relax a cluster, with the search for lower states (first steps chosen on PET-OMat-S v1.0.0, corrected to them), in the DFT code (141 atoms): 776 s on 16 vCPUs (Intel Xeon).", "PBEsol relaxation of a clean slab, 2 runs (140 atoms): 16 to 102 s each on 16 vCPUs (AMD EPYC).", "PBEsol points that relax a cluster, with the search for lower states (first steps chosen on PET-OMat-S v1.0.0, corrected to them), in the DFT code (141 atoms): 295 s on 16 vCPUs (Intel Xeon).", "rev-vdW-DF2 relaxation of a clean slab, 2 runs (140 atoms): 31 to 101 s each on 16 vCPUs (AMD EPYC).", "rev-vdW-DF2 points that relax a cluster, with the search for lower states (first steps chosen on PET-OMat-S v1.0.0, corrected to them), in the DFT code (141 atoms): 434 s on 16 vCPUs (Intel Xeon).", "r²SCAN+rVV10 single point of a clean slab, with the search for lower states, in the DFT code (140 atoms): 116 s on 16 vCPUs (AMD EPYC).", "r²SCAN+rVV10 states of a free atom in the DFT code (1 atoms): 113 s on 8 vCPUs (AMD EPYC).", "r²SCAN+rVV10 single point of a clean slab, for its band edges, in the DFT code (140 atoms): 9 s on one H200.", "PBEsol single point of a clean slab, with the search for lower states, in the DFT code (140 atoms): 68 s on 16 vCPUs (AMD EPYC).", "PBEsol states of a free atom in the DFT code (1 atoms): 78 s on 8 vCPUs (AMD EPYC).", "rev-vdW-DF2 single point of a clean slab, with the search for lower states, in the DFT code (140 atoms): 81 s on 16 vCPUs (AMD EPYC).", "rev-vdW-DF2 states of a free atom in the DFT code (1 atoms): 86 s on 8 vCPUs (AMD EPYC).", "HSE06+D3(BJ) single point of a clean slab, with the search for lower states, in the DFT code (140 atoms): 42 s on one H200.", "HSE06+D3(BJ) states of a free atom in the DFT code (1 atoms): 126 s on 8 vCPUs (AMD EPYC).", "HSE06+D3(BJ) single point of a clean slab, for its band edges, in the DFT code (140 atoms): 13 s on one H200."]}